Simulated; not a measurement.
{"series": "Ag at the Σ3 (111)[1-10] symmetric tilt boundary of bcc metals", "what_changes": "the host", "about": "These values are gathered from the members' own records, and the series may have further members that aren't given here. A pair of members is compared in the methods that have both. The methods disagree on it if two put it in opposite orders, each by more than any stated margin, and it's otherwise too close to tell if one is within that margin. Signs are counted likewise. A percentage is null where the mean size is within the margin. Agreement between methods doesn't show that they're right.", "quantities": [{"quantity": "segregation energy, in eV: the guest's lowest form at the boundary less its lowest in the bulk, so negative where it's bound", "methods_and_checks": ["r²SCAN relaxations, from a learned potential's search, with the other methods as single points on those structures, scaled to their own lattices. They're at 0 K, with one guest in a small periodic cell. In our tests on 14 cases in metals, twice the area moved the lowest segregation energy by 0.04 eV on average (6% of the mean size, and at most 0.20 eV), and the change in the work of separation by 0.05 eV on average (5% of the mean size, and at most 0.39 eV). Harder searches on other potentials found a form over 0.05 eV lower, in the bulk or at the boundary, in none of 40 random cases, and on the faces in 1 of 40. This sort missed its lab check, of segregation energies in metals. Differences between guests' enthalpies in one metal were off by 0.43 eV, or 139% of their measured size. The median of three of our higher-energy boundaries stood for a polycrystal. Ours is the lowest site's energy at 0 K, while a measurement is made hot, and averages over many sites."], "members": [{"member": "Mo", "r²SCAN": -1.32, "PBEsol": -1.16, "RPBE": -1.21}, {"member": "W", "r²SCAN": -1.44, "PBEsol": -1.28, "RPBE": -1.3}], "agreement": {"margin": 0.05, "all methods": {"on_each_member's_sign": {"agree": 2, "disagree": 0}, "on_each_pair's_order": {"agree": 1, "disagree": 0}}, "PBEsol against r²SCAN": {"on_each_member's_sign": {"agree": 2, "disagree": 0}, "on_each_pair's_order": {"agree": 1, "disagree": 0}, "mean_difference": 0.16, "mean_absolute_difference_as_percent_of_the_mean_size": 11.6, "mean_absolute_difference_in_changes_between_members_as_percent_of_their_mean_size": 0.0}, "RPBE against r²SCAN": {"on_each_member's_sign": {"agree": 2, "disagree": 0}, "on_each_pair's_order": {"agree": 1, "disagree": 0}, "mean_difference": 0.125, "mean_absolute_difference_as_percent_of_the_mean_size": 9.1, "mean_absolute_difference_in_changes_between_members_as_percent_of_their_mean_size": 25.0}}}, {"quantity": "change in the ideal work of separation, in eV for each guest, when the boundary is parted into two free faces, with the guest in its lowest form on or just under either face", "methods_and_checks": ["r²SCAN relaxations, from a learned potential's search, with the other methods as single points on those structures, scaled to their own lattices. They're at 0 K, with one guest in a small periodic cell. In our tests on 14 cases in metals, twice the area moved the lowest segregation energy by 0.04 eV on average (6% of the mean size, and at most 0.20 eV), and the change in the work of separation by 0.05 eV on average (5% of the mean size, and at most 0.39 eV). Harder searches on other potentials found a form over 0.05 eV lower, in the bulk or at the boundary, in none of 40 random cases, and on the faces in 1 of 40. This sort passed its lab check, of the sign of a guest's effect on cohesion in metals. Most of those measurements are loose, and the size of the change is unchecked."], "members": [{"member": "Mo", "r²SCAN": -0.99, "PBEsol": -1.0, "RPBE": -1.16}, {"member": "W", "r²SCAN": -1.57, "PBEsol": -1.46, "RPBE": -1.66}], "agreement": {"margin": 0.05, "all methods": {"on_each_member's_sign": {"agree": 2, "disagree": 0}, "on_each_pair's_order": {"agree": 1, "disagree": 0}}, "PBEsol against r²SCAN": {"on_each_member's_sign": {"agree": 2, "disagree": 0}, "on_each_pair's_order": {"agree": 1, "disagree": 0}, "mean_difference": 0.05, "mean_absolute_difference_as_percent_of_the_mean_size": 4.7, "mean_absolute_difference_in_changes_between_members_as_percent_of_their_mean_size": 20.7}, "RPBE against r²SCAN": {"on_each_member's_sign": {"agree": 2, "disagree": 0}, "on_each_pair's_order": {"agree": 1, "disagree": 0}, "mean_difference": -0.13, "mean_absolute_difference_as_percent_of_the_mean_size": 10.2, "mean_absolute_difference_in_changes_between_members_as_percent_of_their_mean_size": 13.8}}}]}